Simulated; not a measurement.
{"property": "cleavage with guests", "host": "CoSi2", "host_structure": "fluorite-type", "plane": "(1 1 1)", "guest": "Ge on Si sites", "coverage": "2.05 per nm², which is 1 in 4 of the plane's own cells", "series": ["The cleavage of fluorite-type CoSi2 on (1 1 1), with guests on Si sites, 1 in 4 cells", "The cleavage of fluorite-type CoSi2 on (1 1 1), with Ge on Si sites"], "definition": "The guests lie in an ordered sheet at the cut. The work of separation is the energy to part the crystal at a cut, per unit area, and so is the sum of the two new faces' energies. The rigid one moves the two sides apart with no atom relaxed, and the traction is its slope with the opening. The relaxed work's change for each guest is the guest's energy on the new face less that in the crystal, which is the segregation energy in Rice and Wang's theory of embrittlement. A negative one weakens the crystal. The number of guests is fixed, as in a fast fracture, and every cell is neutral. The relaxed work takes them from their lowest form in the crystal to their lowest on a face, and the rigid one parts the crystal as it has relaxed around them. The rigid values are those of one cut. The cut one layer further along, or one that leaves the guests on the other half, can be weaker. Other defects of the same atoms in the crystal, such as an interstitial guest beside a vacancy, weren't searched, and may be lower. The z axis is the plane's normal, so a slab's upper face is (1 1 1).", "method": "r²SCAN in VASP 6.6.1 (a patched build), on 48 sites that are 12.3 Å thick, in a cell of 7.51 × 7.51 Å at 60°, with about 12.5 Å of vacuum once they're apart. The learned potential PET-MAD ranked the plane's cuts, of which r²SCAN's lowest was taken, and searched the clean faces for a reconstruction in this cell. It then relaxed the guest from the faces' outermost Si sites, and from each sort of Si site in the crystal, in 22 relaxations. r²SCAN relaxed the lowest forms, and every value and structure here is DFT's. In the crystal the plane's lattice and the cell's lean were held, and its height relaxed on the coarser mesh, so the traction at no opening isn't quite zero. The guest was given no moment of its own in its relaxations. In the guest's relaxations, the host's own atoms were given moments only on a face whose clean form has some. Proposed forms in which a layer peels off were left out, since in a metastable crystal they begin another phase. So were clean faces on which the search's heat or hard shakes had put an atom on another element's site, or sunk one metal below another, which takes diffusion. The slab's middle, with 16 of its atoms, was held as in the crystal. The rest was relaxed on 12 k-points, and the energy is on 36 k-points, with Methfessel–Paxton smearing of 0.2 eV and, where its faces differ, a dipole correction. A relaxation had that only if the slab has a gap and its two vacuum levels differ by over 1 eV. The closed cell has the same points in the plane, and its cut was opened by lengthening its third vector, with fewer points along that as it opens, which can move the curve's tail by up to 3% of the work. All values are from plane waves to 600 eV and the PAW datasets Co_sv_GW, Si and Ge_d_GW. Stresses were corrected for the basis's Pulay stress. Moments, parallel on each face, were tried on any d elements among the atoms that lose bonds. A magnetic state is given if it's over 4 meV lower, so where moments are just setting in, a traction can be too high by a few per cent of the peak. PBEsol, RPBE and r²SCAN+rVV10 repeated the key energies, and the traction at r²SCAN's peak, as single points on its structures, strained to their own lattices, but for r²SCAN+rVV10, which is on r²SCAN's. The other functionals had the starting moments of r²SCAN's magnetic states, and tried no others. Bader's charges are from critic2. Neighbours are listed out to 2.81 Å, or to 1.22 times the nearest one's distance if that is more, and gaps are those on the k-mesh. There is no spin–orbit coupling, zero-point motion or temperature.", "known_errors": "Values of this sort haven't been checked against measurements. In a few tests, a finer k-mesh, a thicker slab or single points in a second code, our DFT code, moved a guest's change in the relaxed work by about 0.01 eV, or under 1% of its cell's work. A harder search of 9 random cases moved none by over 0.01 eV. Those forms are included, but a face, or a guest on a site, may have a lower one too. The changes in the rigid work and the traction depend far more on the guest's form, and on how it lies to the cut: with N in AlN, two equally low forms give the first as 0.0 and −1.0 eV. ", "change_in_the_relaxed_work_eV_per_guest": {"r2SCAN": -0.71, "PBEsol": -0.68, "RPBE": -0.73, "r2SCAN+rVV10": -0.67}, "agreement_on_that_change": "The methods agree on the sign. They span 0.06 eV, or 9% of their mean size.", "change_in_the_relaxed_work_percent": {"r2SCAN": -6.9, "PBEsol": -6.5, "RPBE": -8.8, "r2SCAN+rVV10": -5.7}, "change_in_the_rigid_work_eV_per_guest": {"r2SCAN": -0.75, "PBEsol": -0.72, "RPBE": -0.76, "r2SCAN+rVV10": -0.72}, "change_in_the_peak_traction_percent": {"r2SCAN": -6.9, "PBEsol": -7.3, "RPBE": -8.4, "r2SCAN+rVV10": -6.9}, "agreement_on_the_traction's_change": "The methods agree on the sign. They span 1.5 percentage points, or 20% of their mean size.", "relaxed_work_of_separation_J_per_m2": {"with_guests": {"r2SCAN": 3.13, "PBEsol": 3.2, "RPBE": 2.39, "r2SCAN+rVV10": 3.62}, "clean": {"r2SCAN": 3.36, "PBEsol": 3.42, "RPBE": 2.63, "r2SCAN+rVV10": 3.84}}, "peak_traction_GPa": {"with_guests": {"r2SCAN": 28.6, "PBEsol": 27.0, "RPBE": 23.1, "r2SCAN+rVV10": 29.6}, "clean": {"r2SCAN": 30.7, "PBEsol": 29.2, "RPBE": 25.2, "r2SCAN+rVV10": 31.8}}, "cut": {"bonds_broken_in_the_cell": "8 Co–Si of 2.30 Å, 12 Si–Si of 2.66 Å", "outermost_atoms": "4 Si on both faces", "gap_between_its_atomic_planes_ang": 1.53}, "perfect_crystal_r2SCAN": {"space_group": "Fm-3m (225)", "conventional_cell_to_which_the_indices_refer": {"a_ang": 5.313}, "atoms": [{"element": "Si", "neighbours_ang": "4 Co at 2.300, 6 Si at 2.656", "bader_charge_e": 0.61}, {"element": "Co", "neighbours_ang": "8 Si at 2.300", "bader_charge_e": -1.22}]}, "guest_in_the_crystal_r2SCAN": {"distance_from_the_cut's_middle_ang": 0.78, "neighbours_ang": "4 Co at 2.332, 6 Si at 2.684", "bader_charge_e": 0.22, "expansion_along_the_normal_ang": 0.0, "starts_on_the_coarser_mesh": [{"start": "one of the search's", "ended": "as the one given"}], "structure": {"cell_ang": [[7.513, 0.0, 0.0], [3.757, 6.507, 0.0], [-3.757, -2.169, 12.268]], "atoms_ang": ["Si 0.000 0.000 0.776", "Co 1.876 1.083 1.538", "Si -1.876 -1.083 2.300", "Si 1.878 1.084 3.843", "Co 3.757 2.169 4.600", "Si 0.000 0.000 5.358", "Si 3.757 2.169 6.904", "Co 5.635 3.254 7.662", "Si 1.877 1.084 8.421", "Si 5.654 3.264 9.956", "Co 7.513 4.338 10.738", "Si 1.897 3.243 0.789", "Co 3.757 4.340 1.538", "Si 0.000 2.166 2.300", "Si 3.757 4.339 3.843", "Co 5.634 5.423 4.603", "Si 1.879 3.253 5.359", "Si 5.634 5.423 6.905", "Co 7.513 6.506 7.662", "Si 3.757 4.339 8.421", "Si 7.513 6.485 9.956", "Co 9.415 7.578 10.722", "Si 5.636 5.422 11.498", "Si 3.757 0.021 0.789", "Co 5.637 1.083 1.538", "Si 1.876 -1.083 2.300", "Si 5.636 1.084 3.843", "Co 7.513 2.168 4.603", "Si 3.757 0.001 5.359", "Si 7.513 2.168 6.905", "Co 9.391 3.254 7.662", "Si 5.636 1.084 8.421", "Si 9.373 3.264 9.956", "Co 11.270 4.365 10.722", "Si 7.513 2.170 11.498", "Si 5.616 3.243 0.789", "Co 7.513 4.338 1.570", "Si 3.757 2.169 2.301", "Si 7.513 4.338 3.853", "Co 9.393 5.423 4.603", "Si 5.634 3.253 5.359", "Si 9.392 5.423 6.905", "Co 11.270 6.507 7.659", "Si 7.513 4.338 8.422", "Si 11.270 6.507 9.960", "Co 13.125 7.578 10.722", "Si 9.390 5.422 11.498", "Ge 3.757 2.169 11.499"]}}, "guest_on_a_face_r2SCAN": {"face": "upper", "height_over_the_host's_outermost_atom_ang": 0.24, "neighbours_ang": "3 Co at 2.352, 3 Si at 2.714", "bader_charge_e": 0.18, "work_function_eV": {"upper_face": 5.11, "lower_face": 5.18}, "starts_on_the_coarser_mesh": [{"start": "one of the search's", "ended": "as the one given"}], "structure": {"cell_ang": [[7.513, 0.0, 0.0], [3.757, 6.507, 0.0], [0.0, 0.0, 23.2]], "atoms_ang": ["Si 0.000 -0.001 6.388", "Co 1.878 1.084 7.034", "Si -1.879 -1.086 7.786", "Si 1.879 1.084 9.328", "Co 3.757 2.168 10.084", "Si 0.000 -0.001 10.851", "Si 3.757 2.168 12.385", "Co 5.635 3.253 13.151", "Si 1.877 1.083 13.915", "Si 5.633 3.252 15.446", "Co 7.513 4.337 16.206", "Si 1.879 3.252 6.385", "Co 3.757 4.337 7.034", "Si 0.000 2.169 7.786", "Si 3.757 4.337 9.328", "Co 5.635 5.422 10.084", "Si 1.878 3.253 10.851", "Si 5.635 5.422 12.385", "Co 7.513 6.506 13.151", "Si 3.757 4.338 13.915", "Si 7.513 6.508 15.446", "Co 9.406 7.582 16.208", "Si 5.644 5.416 16.843", "Si 3.757 0.000 6.385", "Co 5.635 1.084 7.034", "Si 1.879 -1.086 7.786", "Si 5.635 1.084 9.328", "Co 7.513 2.168 10.084", "Si 3.757 -0.001 10.851", "Si 7.513 2.168 12.385", "Co 9.392 3.253 13.151", "Si 5.636 1.083 13.915", "Si 9.393 3.252 15.446", "Co 11.270 4.353 16.208", "Si 7.513 2.178 16.843", "Si 5.634 3.252 6.385", "Co 7.513 4.337 7.028", "Si 3.757 2.168 7.786", "Si 7.513 4.337 9.324", "Co 9.392 5.422 10.084", "Si 5.635 3.253 10.851", "Si 9.392 5.422 12.385", "Co 11.270 6.506 13.151", "Si 7.513 4.337 13.912", "Si 11.270 6.506 15.449", "Co 13.135 7.582 16.208", "Si 9.383 5.416 16.843", "Ge 3.757 2.168 17.080"]}}, "clean_slab_r2SCAN": {"work_function_eV": 5.18, "largest_move_from_the_crystal's_sites_ang": 0.13}, "rigid_opening_with_guests_r2SCAN": {"columns": ["opening_ang", "energy_J_per_m2", "traction_GPa"], "rows": ["0 | 0.0 | 0.37", "0.25 | 0.393 | 25.8", "0.41 | 0.836 | 28.6", "0.45 | 0.95 | 28.6", "0.65 | 1.492 | 25.8", "0.9 | 2.063 | 20.2", "1.4 | 2.755 | 8.0", "2.2 | 3.063 | 2.01", "apart | 3.237 | –"]}, "rigid_opening_clean_r2SCAN": {"columns": ["opening_ang", "energy_J_per_m2", "traction_GPa"], "rows": ["0 | 0.0 | 0.26", "0.25 | 0.413 | 27.4", "0.45 | 1.008 | 30.7", "0.65 | 1.592 | 27.8", "0.9 | 2.206 | 21.7", "1.4 | 2.965 | 8.74", "2.2 | 3.303 | 2.13", "apart | 3.483 | –"]}, "run_times": ["r²SCAN relaxation of the crystal, in VASP (3 atoms): 308 s on 16 vCPUs (AMD EPYC).", "a search of cuts and their faces on the learned potential PET-MAD (12 atoms): 137 s on 16 vCPUs (AMD EPYC).", "r²SCAN relaxation of a slab, in VASP (12 atoms): 351 s on 16 vCPUs (AMD EPYC).", "r²SCAN trial of moments, in VASP (12 atoms): 298 s on 16 vCPUs (AMD EPYC).", "r²SCAN relaxation of a slab, from a shake, in VASP (12 atoms): 1,042 s on 16 vCPUs (AMD EPYC).", "a search of faces in a wider cell on the learned potential PET-MAD (48 atoms): 254 s on 16 vCPUs (Intel Xeon).", "r²SCAN relaxation of a slab, in VASP, 2 runs (48 atoms): 538 to 1,211 s each on 32 vCPUs (AMD EPYC, Intel Xeon).", "r²SCAN trial of moments, in VASP (48 atoms): 1,519 s on 32 vCPUs (AMD EPYC).", "r²SCAN relaxation of a slab, from a shake, in VASP (48 atoms): 2,928 s on 32 vCPUs (AMD EPYC).", "a search of a guest's sites on the learned potential PET-MAD (48 atoms): 108 s on 16 vCPUs (AMD EPYC).", "r²SCAN single point of the closed cell, in VASP, 3 runs (48 atoms): 535 to 1,424 s each on 32 vCPUs (AMD EPYC, Intel Xeon).", "r²SCAN single point of a slab, in VASP, 4 runs (48 atoms): 1,134 to 2,944 s each on 32 vCPUs (AMD EPYC).", "r²SCAN single point of a partly opened cut, in VASP, 13 runs (48 atoms): 600 to 1,387 s each on 32 vCPUs (AMD EPYC, Intel Xeon).", "PBEsol relaxation of the crystal, in VASP (3 atoms): 21 s on 16 vCPUs (AMD EPYC).", "PBEsol single point of the closed cell, in VASP, 2 runs (48 atoms): 342 to 426 s each on 32 vCPUs (AMD EPYC).", "PBEsol single point of a slab, in VASP, 4 runs (48 atoms): 600 to 1,499 s each on 32 vCPUs (AMD EPYC, Intel Xeon).", "PBEsol single point of a partly opened cut, in VASP, 2 runs (48 atoms): 433 to 485 s each on 32 vCPUs (AMD EPYC).", "RPBE relaxation of the crystal, in VASP (3 atoms): 29 s on 16 vCPUs (AMD EPYC).", "RPBE single point of the closed cell, in VASP, 2 runs (48 atoms): 679 to 728 s each on 32 vCPUs (AMD EPYC).", "RPBE single point of a slab, in VASP, 4 runs (48 atoms): 578 to 1,207 s each on 32 vCPUs (AMD EPYC, Intel Xeon).", "RPBE single point of a partly opened cut, in VASP, 2 runs (48 atoms): 499 to 501 s each on 32 vCPUs (AMD EPYC).", "r²SCAN+rVV10 single point of the closed cell, in VASP, 2 runs (48 atoms): 900 to 1,139 s each on 32 vCPUs (AMD EPYC, Intel Xeon).", "r²SCAN+rVV10 single point of a slab, in VASP, 4 runs (48 atoms): 1,325 to 2,015 s each on 32 vCPUs (AMD EPYC, Intel Xeon).", "r²SCAN+rVV10 single point of a partly opened cut, in VASP, 2 runs (48 atoms): 1,111 to 1,321 s each on 32 vCPUs (AMD EPYC).", "r²SCAN relaxation of the crystal with its guest, in VASP (48 atoms): 1,034 s on 32 vCPUs (AMD EPYC)."]}